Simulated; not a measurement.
{"series": "Core-level shifts of the host's atoms around native defects in α-quartz SiO₂", "what_changes": "the defect, its site and its charge", "about": "These values are gathered from the members' own records, and the series may have further members that aren't given here. A pair of members is compared in the methods that have both. The methods disagree on it if two put it in opposite orders, each by more than any stated margin, and it's otherwise too close to tell if one is within that margin. Signs are counted likewise. A percentage is null where the mean size is within the margin. Agreement between methods doesn't show that they're right.", "quantities": [{"quantity": "the O 1s shift of any O that is bonded to H, or else of the defect's own O, or else of the one whose bonds it changes most, or if our count of bonds finds none, of the one within 5.5 Å that has the largest initial-state shift, against its own site in the perfect crystal (or, if it's on none, the mean of the sites), in eV", "methods_and_checks": ["Each is a ΔSCF shift in VASP, with a whole core hole, on r²SCAN's structure in a cell of 144 sites, and is positive for a higher binding energy. A small v is a vacancy. This method missed its lab check: r²SCAN's shifts of hosts' atoms were a mean 56% off those measured for the same bonds at surfaces, at interfaces and in films, mostly too large at charged defects and too small at neutral ones, and its shifts of guests were 89% off. That of Si–H in silicon had the wrong sign, and no metal's line was checked."], "members": [{"member": "O_i(-2)", "note": "The O is part of the defect itself, on no site of O's own or sharing one, and has 2 Si at 1.67 to 1.75 Å.", "r²SCAN": -4.54, "HSE06": -4.56, "PBEsol": -4.4}, {"member": "O_i(0)", "note": "The O is part of the defect itself, on no site of O's own or sharing one, and has 1 O at 1.48 Å and 1 Si at 1.66 Å. With the hole the lowest empty level lies only 0.18 eV in PBEsol above the highest filled one, at this k-point. So some charge may have fallen towards that hole, or another final state may lie close by, and this shift is less sure.", "r²SCAN": 0.85, "HSE06": 1.02, "PBEsol": 0.81}, {"member": "O_i–O_i(-2)", "note": "The O is part of the defect itself, on no site of O's own or sharing one, and has 1 O at 1.48 Å and 1 Si at 1.76 Å.", "r²SCAN": -3.1, "HSE06": -3.03, "PBEsol": -2.98}, {"member": "Si_i(+2)", "note": "The O is on or near a site of its own, 1.8 Å from the nearest part of the defect, and has 3 Si at 1.74 to 1.78 Å.", "r²SCAN": 3.57, "HSE06": 3.63, "PBEsol": 3.48}, {"member": "Si_i(+4)", "note": "The O is on or near a site of its own, 1.8 Å from the nearest part of the defect, and has 3 Si at 1.73 to 1.80 Å. In r²SCAN the core levels of the atoms far from Si_i(+4) scatter by 0.22 eV, so its alignment is less sure, and any error in that moves all its shifts alike.", "r²SCAN": 5.38, "HSE06": 5.45, "PBEsol": 5.27}, {"member": "v_O(+2)", "note": "The O is on or near a site of its own, 1.8 Å from the nearest part of the defect, and has 3 Si at 1.77 to 1.81 Å.", "r²SCAN": 3.58, "HSE06": 3.62, "PBEsol": 3.48}, {"member": "v_O(0)", "note": "The O is on or near a site of its own, 3.5 Å from the nearest part of the defect, and has 2 Si at 1.61 Å. It was chosen for its initial-state shift.", "r²SCAN": -0.1, "HSE06": -0.09, "PBEsol": -0.09}, {"member": "v_O–v_O(+2)", "note": "The O is on or near a site of its own, 1.8 Å from the nearest part of the defect, and has 3 Si at 1.77 to 1.81 Å. In r²SCAN the core levels of the atoms far from v_O–v_O(+2) scatter by 0.17 eV, so its alignment is less sure, and any error in that moves all its shifts alike.", "r²SCAN": 3.52, "HSE06": 3.56, "PBEsol": 3.42}, {"member": "v_O–v_O(0)", "note": "The O is on or near a site of its own, 5.3 Å from the nearest part of the defect, and has 2 Si at 1.61 Å. It was chosen for its initial-state shift.", "r²SCAN": -0.08, "HSE06": -0.07, "PBEsol": -0.06}, {"member": "v_O–v_Si(-2)", "note": "The O is on or near a site of its own, 1.8 Å from the nearest part of the defect, and has 1 Si at 1.54 Å.", "r²SCAN": -5.47, "HSE06": -5.53, "PBEsol": -5.34}, {"member": "v_O–v_Si(0)", "note": "The O is on or near a site of its own, 1.3 Å from the nearest part of the defect, and has 1 O at 1.49 Å and 1 Si at 1.70 Å. In r²SCAN v_O–v_Si(0) came apart as it relaxed, by our test of its sites. With the hole the lowest empty level lies only 0.03 eV in r²SCAN and 0.03 eV in PBEsol above the highest filled one, at this k-point, and the far atoms feel only part of the charge that they do of a hole in the perfect crystal (64% in PBEsol). So some charge may have fallen towards that hole, or another final state may lie close by, and this shift is less sure.", "r²SCAN": 1.0, "HSE06": 1.19, "PBEsol": 0.92}, {"member": "v_Si(-4)", "note": "The O is on or near a site of its own, 1.7 Å from the nearest part of the defect, and has 1 Si at 1.54 Å. In r²SCAN the core levels of the atoms far from v_Si(-4) scatter by 0.31 eV, so its alignment is less sure, and any error in that moves all its shifts alike.", "r²SCAN": -6.75, "HSE06": -6.8, "PBEsol": -6.6}, {"member": "v_Si(0)", "note": "The O is part of the defect itself, on no site of O's own or sharing one, and has 2 O at 1.45 to 1.46 Å. With the hole the lowest empty level lies only 0.17 eV in r²SCAN and 0.11 eV in PBEsol above the highest filled one, at this k-point, and the far atoms feel only part of the charge that they do of a hole in the perfect crystal (73% in PBEsol). So some charge may have fallen towards that hole, or another final state may lie close by, and this shift is less sure.", "r²SCAN": 2.92, "HSE06": 3.14, "PBEsol": 2.84}], "agreement": {"margin": 0.1, "all methods": {"on_each_member's_sign": {"agree": 11, "disagree": 0, "too_close_to_tell": 2}, "on_each_pair's_order": {"agree": 74, "disagree": 0, "too_close_to_tell": 4}}, "HSE06 against r²SCAN": {"on_each_member's_sign": {"agree": 11, "disagree": 0, "too_close_to_tell": 2}, "on_each_pair's_order": {"agree": 74, "disagree": 0, "too_close_to_tell": 4}, "mean_difference": 0.0577, "mean_absolute_difference_as_percent_of_the_mean_size": 2.5, "mean_absolute_difference_in_changes_between_members_as_percent_of_their_mean_size": 2.2}, "PBEsol against r²SCAN": {"on_each_member's_sign": {"agree": 11, "disagree": 0, "too_close_to_tell": 2}, "on_each_pair's_order": {"agree": 74, "disagree": 0, "too_close_to_tell": 4}, "mean_difference": -0.00231, "mean_absolute_difference_as_percent_of_the_mean_size": 2.9, "mean_absolute_difference_in_changes_between_members_as_percent_of_their_mean_size": 2.6}}}, {"quantity": "the Si 2p shift of the defect's own Si, or else of the one whose bonds it changes most, or if our count of bonds finds none, of the one within 5.5 Å that has the largest initial-state shift, against its own site in the perfect crystal (or, if it's on none, the mean of the sites), in eV", "methods_and_checks": ["Each is a ΔSCF shift in VASP, with a whole core hole, on r²SCAN's structure in a cell of 144 sites, and is positive for a higher binding energy. A small v is a vacancy. This method missed its lab check: r²SCAN's shifts of hosts' atoms were a mean 56% off those measured for the same bonds at surfaces, at interfaces and in films, mostly too large at charged defects and too small at neutral ones, and its shifts of guests were 89% off. That of Si–H in silicon had the wrong sign, and no metal's line was checked. In our tests on a few gas molecules, the frozen core of this PAW file for Si made Si 2p shifts about 10% larger than all-electron ΔSCF's in PySCF with bonds to F or Cl, and about 20% with bonds to O."], "members": [{"member": "O_i(-2)", "note": "The Si is on or near a site of its own, 1.7 Å from the nearest part of the defect, and has 5 O at 1.67 to 1.76 Å and 1 Si at 2.58 Å.", "r²SCAN": -3.06, "HSE06": -3.08, "PBEsol": -3.01}, {"member": "O_i(0)", "note": "The Si is on or near a site of its own, 4.3 Å from the nearest part of the defect, and has 4 O at 1.61 to 1.62 Å. It was chosen for its initial-state shift.", "r²SCAN": 0.1, "HSE06": 0.1, "PBEsol": 0.09}, {"member": "O_i–O_i(-2)", "note": "The Si is on or near a site of its own, 1.5 Å from the nearest part of the defect, and has 5 O at 1.67 to 1.76 Å.", "r²SCAN": -2.58, "HSE06": -2.59, "PBEsol": -2.56}, {"member": "Si_i(+2)", "note": "The Si is part of the defect itself, on no site of Si's own or sharing one, and has 2 O at 1.62 to 1.99 Å.", "r²SCAN": 0.99, "HSE06": 1.22, "PBEsol": 1.17}, {"member": "Si_i(+4)", "note": "The Si is part of the defect itself, on no site of Si's own or sharing one, and has 4 O at 1.56 to 1.75 Å and 1 Si at 2.62 Å. In r²SCAN the core levels of the atoms far from Si_i(+4) scatter by 0.22 eV, so its alignment is less sure, and any error in that moves all its shifts alike.", "r²SCAN": 4.65, "HSE06": 4.71, "PBEsol": 4.54}, {"member": "v_O(+2)", "note": "The Si is on or near a site of its own, 2.2 Å from the nearest part of the defect, and has 3 O at 1.54 to 1.56 Å.", "r²SCAN": 3.06, "HSE06": 3.2, "PBEsol": 2.97}, {"member": "v_O(0)", "note": "The Si is on or near a site of its own, 1.4 Å from the nearest part of the defect, and has 3 O at 1.63 to 1.64 Å and 1 Si at 2.41 Å.", "r²SCAN": -0.65, "HSE06": -0.6, "PBEsol": -0.56}, {"member": "v_O–v_O(+2)", "note": "The Si is on or near a site of its own, 1.3 Å from the nearest part of the defect, and has 2 O at 1.57 to 1.59 Å and 1 Si at 2.41 Å. In r²SCAN the core levels of the atoms far from v_O–v_O(+2) scatter by 0.17 eV, so its alignment is less sure, and any error in that moves all its shifts alike. With the hole the lowest empty level lies only 0.16 eV in PBEsol above the highest filled one, at this k-point. So some charge may have fallen towards that hole, or another final state may lie close by, and this shift is less sure.", "r²SCAN": 1.98, "HSE06": 2.19, "PBEsol": 2.02}, {"member": "v_O–v_O(0)", "note": "The Si is on or near a site of its own, 1.4 Å from the nearest part of the defect, and has 3 O at 1.63 to 1.64 Å and 1 Si at 2.40 Å.", "r²SCAN": -0.68, "HSE06": -0.63, "PBEsol": -0.58}, {"member": "v_O–v_Si(-2)", "note": "The Si is on or near a site of its own, 1.8 Å from the nearest part of the defect, and has 5 O at 1.65 to 1.83 Å.", "r²SCAN": -0.78, "HSE06": -0.74, "PBEsol": -0.82}, {"member": "v_O–v_Si(0)", "note": "The Si is on or near a site of its own, 1.4 Å from the nearest part of the defect, and has 4 O at 1.61 to 1.69 Å. It was chosen for its initial-state shift. In r²SCAN v_O–v_Si(0) came apart as it relaxed, by our test of its sites.", "r²SCAN": 0.56, "HSE06": 0.58, "PBEsol": 0.53}, {"member": "v_Si(-4)", "note": "The Si is on or near a site of its own, 1.8 Å from the nearest part of the defect, and has 5 O at 1.66 to 1.85 Å and 1 Si at 2.50 Å. In r²SCAN the core levels of the atoms far from v_Si(-4) scatter by 0.31 eV, so its alignment is less sure, and any error in that moves all its shifts alike.", "r²SCAN": -2.7, "HSE06": -2.7, "PBEsol": -2.7}, {"member": "v_Si(0)", "note": "The Si is on or near a site of its own, 1.4 Å from the nearest part of the defect, and has 4 O at 1.61 to 1.68 Å. It was chosen for its initial-state shift.", "r²SCAN": 0.46, "HSE06": 0.48, "PBEsol": 0.44}], "agreement": {"margin": 0.1, "all methods": {"on_each_member's_sign": {"agree": 12, "disagree": 0, "too_close_to_tell": 1}, "on_each_pair's_order": {"agree": 75, "disagree": 0, "too_close_to_tell": 3}}, "HSE06 against r²SCAN": {"on_each_member's_sign": {"agree": 12, "disagree": 0, "too_close_to_tell": 1}, "on_each_pair's_order": {"agree": 75, "disagree": 0, "too_close_to_tell": 3}, "mean_difference": 0.0608, "mean_absolute_difference_as_percent_of_the_mean_size": 3.8, "mean_absolute_difference_in_changes_between_members_as_percent_of_their_mean_size": 3.4}, "PBEsol against r²SCAN": {"on_each_member's_sign": {"agree": 12, "disagree": 0, "too_close_to_tell": 1}, "on_each_pair's_order": {"agree": 75, "disagree": 0, "too_close_to_tell": 3}, "mean_difference": 0.0138, "mean_absolute_difference_as_percent_of_the_mean_size": 3.5, "mean_absolute_difference_in_changes_between_members_as_percent_of_their_mean_size": 3.5}}}]}